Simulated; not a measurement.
{"material": "Cmc2₁ Al₄CO₄(010) on Fm-3m CrN(100)", "family": "junctions of semiconductors and insulators", "design": {"substrate": "CrN", "film": "Al4CO4", "fit": 1}, "method": "One abrupt interface between two stoichiometric slabs in vacuum, at 0 K, with the film strained to the substrate. Indices are on the axes of each space group's standard setting. Each crystal was relaxed beforehand in r²SCAN+rVV10 in VASP. The learned potential PET-MAD ranked its faces and endings, and with D3 chose the arrangement, and but for magnetic metals and some other magnets set the film's thinning and inner displacements and each slab's far face, which DFT holds as they are. r²SCAN+rVV10 in our DFT code (PAW, 480 eV, dipole correction) relaxed up to 6 Å on each side of the interface, and the same atoms of each slab alone, for up to three pairs of endings. The values are those of the pair with the highest work of separation less the cost of its two cuts, which is the potential's less what the bare slabs gain in DFT. Band edges are those of the unstrained bulk crystals in HSE06, plus any spin–orbit shift from r²SCAN in VASP, lined up by the atoms' potentials in each slab's middle, and followed to the interface along any field there.", "check_against_measurements": {"summary": "The valence offsets were compared with published measurements on 103 pairs, whatever face was measured, and the conduction offsets on 40, many of them derived from measured gaps. They were 0.91 and 0.93 eV off (root mean square). Half of the valence offsets were within 0.38 eV, but 19 missed by over 1 eV, and the worst by 3.9 eV. Sorted afterwards, those with a face that is said to be made neutral by a partly filled plane, or with a warning of a field, did no better than predicting no change, and those with a gap of over 6 eV were about 1.2 eV off. The work and the dipole are unchecked. About a fifth of the library was added after this comparison: most of its magnets, ordered alloys and semimetals, every crystal of over 24 atoms, and those with Pr, Nd or a noble gas.", "properties": {"valence offset": {"bar": "missed, with a mean error in a change of 0.92 eV, against a bar of 0.35 and 1.76 for predicting no change", "least_change_taken_as_resolved": "0.95 eV"}, "conduction offset": {"bar": "missed, with a mean error in a change of 0.70 eV, against a bar of 0.35 and 1.42 for predicting no change", "least_change_taken_as_resolved": "0.95 eV"}}}, "known_limit": "Our DFT code often warns that a k-mesh, which is shifted off Γ, lacks the crystal's symmetry. For 107 bulk crystals with that warning, the HSE06 gaps were within 0.1 eV of VASP's. Its effect on the slabs is untested.", "warnings": ["Real CrN has another antiferromagnetic order than this one.", "HSE06 can miss a magnet's gap by over 1 eV. It makes those of iron(III)'s and chromium(III)'s oxides too wide, and those of manganese(II)'s compounds too narrow.", "Nothing tests how far the two crystals would react in time, or whether this interface could be grown. Other faces, endings or oxygen contents can give very different values."], "substrate": {"formula": "CrN", "space_group": "Fm-3m", "lattice_lengths_A": [4.15, 4.15, 4.15], "face": "(100)", "cells_in_the_ending": 1, "outer_planes_before_relaxing": "Cr₂N₂, Cr₂N₂ at 2.1 Å", "on_the_relaxed_bare_face": "each element's outermost atom lies at a depth of 0.0 Å for N and 0.1 Å for Cr", "space_group_note": "The group is that without the spins. The cell was relaxed in a magnetic order of lower symmetry.", "hse06_gap_eV": 1.62, "r2scan_rvv10_gap_without_spin_orbit_coupling_eV": 0.29, "spin_orbit_coupling_included": false, "bare_ionisation_energy_eV": 4.92, "bare_electron_affinity_eV": 3.3}, "film": {"formula": "Al4CO4", "space_group": "Cmc2_1", "lattice_lengths_A": [5.732, 8.5, 9.073], "face": "(010)", "cells_in_the_ending": 1, "outer_planes_before_relaxing": "O, Al₂C at 1.1 Å, Al at 1.7 Å, AlO₃ at 2.1 Å", "on_the_relaxed_bare_face": "each element's outermost atom lies at a depth of 0.0 Å for O, 0.5 Å for C and 0.8 Å for Al", "note": "The lattice lengths are the unstrained crystal's, and the bare levels the strained film's.", "hse06_gap_eV": 5.21, "r2scan_rvv10_gap_without_spin_orbit_coupling_eV": 4.27, "spin_orbit_coupling_included": false, "bare_ionisation_energy_eV": 8.24, "bare_electron_affinity_eV": 3.03}, "fit": "1 cell of Al₄CO₄(010) on 3 of CrN(100), with [100] along [01-1], in 51.6 Å² and 222 atoms; the film is strained by +0.6% and −1.3% in the plane and +0.4% along its normal", "values": {"valence_offset_eV": -2.66, "conduction_offset_eV": 0.93, "work_of_separation_J_per_m2": 1.1, "shortest_distance_across_A": 1.9, "interface_dipole_eV": 0.66, "alignment": "straddling (type I), with the lower conduction edge in CrN and the higher valence edge in CrN"}, "standard_errors": {}, "definitions": {"valence_offset_eV": "The film's valence edge less the substrate's.", "conduction_offset_eV": "The film's conduction edge less the substrate's.", "work_of_separation_J_per_m2": "The energy to part the interface into two relaxed slabs, with the film still strained.", "shortest_distance_across_A": "The shortest distance between an atom of the substrate and one of the film.", "interface_dipole_eV": "How far joining raises the film's levels against the substrate's, from where a common vacuum level puts them."}, "search": ["the learned potential PET-MAD, with D3's dispersion, relaxed 32 placings, and has a work of separation of 0.99 J/m² for this one", "CrN ends, before relaxing and in one cell of its face, in Cr₂N₂, Cr₂N₂ at 2.1 Å", "Al₄CO₄ ends, before relaxing and in one cell of its face, in O, Al₂C at 1.1 Å, Al at 1.7 Å, AlO₃ at 2.1 Å", "the potential has no spin, and was given Al in place of Cr", "in the search, magnetic CrN kept its bulk's structure throughout"], "other_endings": [], "bonding": "shortest distance across 1.90 Å (O–Cr, the film's atom first); contacts within 1.17 times their covalent radii and 0.7 Å of both atoms' shortest: O–Cr 1.9 per nm² at 1.90 Å, Al–N 3.9 per nm² at 2.09–2.11 Å, C–Cr 1.9 per nm² at 2.12 Å", "magnetism": ["bulk CrN is antiferromagnetic, with 2.8 µB on Cr, which came lowest from 3 collinear starts in VASP's r²SCAN before it was relaxed, by 23 meV for each magnetic atom; longer and non-collinear orders weren't tried, and the real crystal's may differ", "in our DFT code's spheres, which differ from VASP's, its magnetic atoms nearest the interface have 2.2 to 2.4 µB on Cr, against 2.3 µB on Cr at the bare face; inside the slab they have 2.3 to 2.4 µB on Cr", "CrN's cells are counted as magnetic ones, and its slab's moments needn't cancel", "with spins started as in the bulk, the joined cell has 0.0 µB, and its parts 0.0"], "moments_of_the_structures_atoms_bohr_magnetons": [2.42, -0.0, -2.42, 0.0, 2.35, 0.04, -2.35, -0.04, 2.37, -0.0, -2.37, 0.0, 2.36, -0.0, -2.36, 0.0, 2.36, 0.0, -2.36, -0.0, 2.36, 0.0, -2.36, 0.0, 2.37, 0.0, -2.37, -0.0, 2.34, 0.0, -2.34, -0.0, 2.34, 0.0, -2.32, 0.0, 2.31, 0.0, -2.3, 0.04, 2.28, -0.01, -2.28, 0.01, 2.42, -0.0, -2.42, 0.0, 2.35, 0.04, -2.35, -0.04, 2.37, -0.0, -2.37, 0.0, 2.36, -0.0, -2.36, 0.0, 2.36, 0.0, -2.37, -0.0, 2.36, 0.0, -2.36, -0.0, 2.37, 0.0, -2.37, 0.0, 2.37, 0.0, -2.37, 0.0, 2.35, -0.0, -2.35, 0.01, 2.34, -0.03, -2.32, 0.01, 2.21, -0.0, -2.26, 0.0, 2.42, -0.0, -2.42, 0.0, 2.35, 0.04, -2.35, -0.04, 2.37, -0.0, -2.37, 0.0, 2.36, -0.0, -2.36, 0.0, 2.36, 0.0, -2.36, -0.0, 2.36, 0.0, -2.36, 0.0, 2.37, 0.0, -2.37, -0.0, 2.35, 0.0, -2.35, -0.0, 2.34, -0.0, -2.35, 0.0, 2.32, -0.03, -2.29, 0.03, 2.27, -0.0, -2.44, 0.01, -0.0, 0.0, -0.0, 0.0, -0.0, -0.0, -0.0, 0.0, -0.0, 0.0, -0.0, -0.0, -0.0, 0.0, -0.0, 0.0, 0.0, 0.0, 0.0, -0.0, -0.0, -0.0, -0.0, 0.0, -0.0, -0.0, -0.0, -0.0, -0.0, 0.0, -0.0, -0.0, -0.0, -0.0, 0.0, 0.0, -0.0, -0.0, 0.0, -0.0, -0.0, -0.0, 0.0, 0.0, -0.0, -0.0, 0.0, -0.0, 0.0, -0.0, -0.0, -0.0, 0.0, -0.0, 0.0, 0.0, 0.0, -0.0, -0.0, 0.0, -0.0, 0.0, 0.0, 0.0, -0.0, 0.0, 0.0, -0.0, 0.0, 0.0, -0.0, -0.0, 0.0, 0.0, -0.0, -0.0, 0.0, -0.0, 0.0, 0.0, 0.0, -0.0, -0.0, -0.0, -0.0, 0.0, -0.0, -0.0, 0.03, -0.0], "structure": {"cell_A": [[0.0, 5.765, 0.0], [-8.956, 0.0, 0.0], [0.0, 0.0, 57.6]], "symbols": "Cr N Cr N Cr N Cr N Cr N Cr N Cr N Cr N Cr N Cr N Cr N Cr N Cr N Cr N Cr N Cr N Cr N Cr N Cr N Cr N Cr N Cr N Cr N Cr N Cr N Cr N Cr N Cr N Cr N Cr N Cr N Cr N Cr N Cr N Cr N Cr N Cr N Cr N Cr N Cr N Cr N Cr N Cr N Cr N Cr N Cr N Cr N Cr N Cr N Cr N Cr N Cr N Cr N Cr N Cr N Cr N Cr N Cr N Cr N Cr N Cr N Cr N Cr N Cr N Cr N Cr N O C Al Al Al O O Al O O Al O O Al Al Al O C C O Al Al Al O O Al O O Al O O Al Al Al O C C O Al Al Al O O Al O O Al O O Al Al Al O C C O Al Al Al O O Al O O Al O O Al Al Al O C C O Al Al Al O O Al O O Al O O Al Al Al C O", "substrate_atoms": 132, "positions_from_the_learned_potential_A": [[-2.99, 1.84, 6.86], [-4.48, 3.28, 6.86], [-2.99, 4.72, 6.86], [-4.48, 0.4, 6.86], [-4.48, 3.38, 8.93], [-2.99, 4.83, 8.93], [-4.48, 0.5, 8.93], [-2.99, 1.94, 8.93], [-2.99, 4.93, 11.01], [-4.48, 0.61, 11.01], [-2.99, 2.05, 11.01], [-4.48, 3.49, 11.01], [-4.48, 0.71, 13.08], [-2.99, 2.15, 13.08], [-4.48, 3.59, 13.08], [-2.99, 5.03, 13.08], [-2.99, 2.26, 15.15], [-4.48, 3.7, 15.15], [-2.99, 5.14, 15.15], [-4.48, 0.82, 15.15], [-4.48, 3.8, 17.22], [-2.99, 5.24, 17.22], [-4.48, 0.92, 17.22], [-2.99, 2.36, 17.22], [-2.99, 5.35, 19.3], [-4.48, 1.02, 19.3], [-2.99, 2.47, 19.3], [-4.48, 3.91, 19.3], [-4.48, 1.13, 21.37], [-2.99, 2.57, 21.37], [-4.48, 4.01, 21.37], [-2.99, 5.45, 21.37], [-2.99, 2.67, 23.44], [-4.48, 4.12, 23.44], [-2.99, 5.56, 23.44], [-4.48, 1.23, 23.44], [-4.48, 4.22, 25.51], [-2.99, 5.66, 25.51], [-4.48, 1.34, 25.51], [-2.99, 2.78, 25.51], [-5.97, -0.0, 27.59], [-4.48, 1.44, 27.59], [-5.97, 2.88, 27.59], [-4.48, 4.32, 27.59], [-0.0, 1.84, 6.86], [-1.49, 3.28, 6.86], [-0.0, 4.72, 6.86], [-1.49, 0.4, 6.86], [-1.49, 3.38, 8.93], [-0.0, 4.83, 8.93], [-1.49, 0.5, 8.93], [-0.0, 1.94, 8.93], [-0.0, 4.93, 11.01], [-1.49, 0.61, 11.01], [-0.0, 2.05, 11.01], [-1.49, 3.49, 11.01], [-1.49, 0.71, 13.08], [-0.0, 2.15, 13.08], [-1.49, 3.59, 13.08], [-0.0, 5.03, 13.08], [-0.0, 2.26, 15.15], [-1.49, 3.7, 15.15], [-0.0, 5.14, 15.15], [-1.49, 0.82, 15.15], [-1.49, 3.8, 17.22], [-0.0, 5.24, 17.22], [-1.49, 0.92, 17.22], [-0.0, 2.36, 17.22], [-0.0, 5.35, 19.3], [-1.49, 1.02, 19.3], [-0.0, 2.47, 19.3], [-1.49, 3.91, 19.3], [-1.49, 1.13, 21.37], [-0.0, 2.57, 21.37], [-1.49, 4.01, 21.37], [-0.0, 5.45, 21.37], [-0.0, 2.67, 23.44], [-1.49, 4.12, 23.44], [0.0, 5.56, 23.44], [-1.49, 1.23, 23.44], [-1.49, 4.22, 25.51], [0.0, 5.66, 25.51], [-1.49, 1.34, 25.51], [-0.0, 2.78, 25.51], [-2.99, -0.0, 27.59], [-1.49, 1.44, 27.59], [-2.99, 2.88, 27.59], [-1.49, 4.32, 27.59], [-5.97, 1.84, 6.86], [-7.46, 3.28, 6.86], [-5.97, 4.72, 6.86], [-7.46, 0.4, 6.86], [-7.46, 3.38, 8.93], [-5.97, 4.83, 8.93], [-7.46, 0.5, 8.93], [-5.97, 1.94, 8.93], [-5.97, 4.93, 11.01], [-7.46, 0.61, 11.01], [-5.97, 2.05, 11.01], [-7.46, 3.49, 11.01], [-7.46, 0.71, 13.08], [-5.97, 2.15, 13.08], [-7.46, 3.59, 13.08], [-5.97, 5.03, 13.08], [-5.97, 2.26, 15.15], [-7.46, 3.7, 15.15], [-5.97, 5.14, 15.15], [-7.46, 0.82, 15.15], [-7.46, 3.8, 17.22], [-5.97, 5.24, 17.22], [-7.46, 0.92, 17.22], [-5.97, 2.36, 17.22], [-5.97, 5.35, 19.3], [-7.46, 1.02, 19.3], [-5.97, 2.47, 19.3], [-7.46, 3.91, 19.3], [-7.46, 1.13, 21.37], [-5.97, 2.57, 21.37], [-7.46, 4.01, 21.37], [-5.97, 5.45, 21.37], [-5.97, 2.67, 23.44], [-7.46, 4.12, 23.44], [-5.97, 5.56, 23.44], [-7.46, 1.23, 23.44], [-7.46, 4.22, 25.51], [-5.97, 5.66, 25.51], [-7.46, 1.34, 25.51], [-5.97, 2.78, 25.51], [0.0, 0.0, 27.59], [-7.46, 1.44, 27.59], [-8.96, 2.88, 27.59], [-7.46, 4.32, 27.59], [-6.99, 5.75, 50.74], [-4.94, 2.87, 50.22], [-5.95, 1.33, 49.97], [-5.95, 4.41, 49.97], [-8.15, 5.75, 49.28], [-7.42, 1.5, 48.85], [-7.42, 4.24, 48.86], [-3.68, 2.87, 48.9], [-5.03, 5.75, 49.14], [-0.67, 5.75, 48.28], [-7.7, 2.87, 47.85], [-2.99, 4.25, 47.99], [-2.99, 1.49, 47.99], [-4.01, 5.75, 47.73], [-1.38, 4.43, 47.2], [-1.37, 1.31, 47.2], [-6.27, 2.88, 46.79], [-0.37, 2.87, 46.81], [-4.75, 5.76, 45.93], [-1.79, 5.75, 45.99], [-5.78, 4.2, 45.64], [-5.77, 1.55, 45.64], [-8.39, 2.88, 45.11], [-7.38, 4.36, 44.82], [-7.36, 1.41, 44.8], [-3.18, 5.76, 44.76], [-4.98, 2.88, 44.76], [-0.5, 2.88, 43.74], [-7.66, 5.76, 43.73], [-2.88, 1.41, 43.69], [-2.9, 4.36, 43.67], [-3.91, 2.87, 43.38], [-1.29, 1.56, 42.83], [-1.31, 4.19, 42.83], [-6.25, 5.75, 42.6], [-0.27, 5.75, 42.58], [-4.75, 2.87, 41.65], [-1.77, 2.87, 41.62], [-5.79, 1.31, 41.4], [-5.77, 4.44, 41.39], [-8.39, 5.76, 40.84], [-7.38, 1.48, 40.55], [-7.36, 4.29, 40.54], [-3.18, 2.88, 40.49], [-4.98, 5.76, 40.49], [-0.5, 5.76, 39.47], [-7.66, 2.88, 39.46], [-2.88, 4.29, 39.42], [-2.9, 1.48, 39.4], [-3.91, 5.76, 39.11], [-1.29, 4.44, 38.57], [-1.31, 1.31, 38.56], [-6.25, 2.87, 38.33], [-0.27, 2.87, 38.31], [-4.75, 5.76, 37.38], [-1.77, 5.75, 37.36], [-5.79, 4.2, 37.13], [-5.77, 1.56, 37.13], [-8.39, 2.88, 36.58], [-7.38, 4.36, 36.29], [-7.36, 1.41, 36.27], [-3.18, 5.76, 36.23], [-4.98, 2.88, 36.22], [-0.5, 2.88, 35.2], [-7.66, 5.76, 35.2], [-2.88, 1.41, 35.15], [-2.9, 4.36, 35.14], [-3.92, 2.87, 34.86], [-1.29, 1.55, 34.31], [-1.3, 4.21, 34.31], [-6.26, 5.75, 34.02], [-0.27, 5.76, 33.96], [-4.83, 2.87, 33.15], [-1.76, 2.88, 33.18], [-5.86, 1.31, 32.81], [-5.86, 4.43, 32.81], [-8.54, 5.75, 32.1], [-7.45, 1.46, 31.96], [-7.45, 4.27, 31.96], [-3.18, 2.87, 32.12], [-5.12, 5.75, 31.79], [-0.5, 5.75, 30.56], [-8.09, 2.87, 31.09], [-2.83, 4.24, 31.16], [-2.82, 1.48, 31.17], [-3.65, 5.75, 30.86], [-1.47, 4.37, 29.81], [-1.47, 1.36, 29.82], [-0.36, 2.87, 29.76], [-2.73, 5.75, 29.36]], "relaxed_positions_A": [[-2.99, 1.84, 6.86], [-4.48, 3.28, 6.86], [-2.99, 4.72, 6.86], [-4.48, 0.4, 6.86], [-4.48, 3.38, 8.93], [-2.99, 4.83, 8.93], [-4.48, 0.5, 8.93], [-2.99, 1.94, 8.93], [-2.99, 4.93, 11.01], [-4.48, 0.61, 11.01], [-2.99, 2.05, 11.01], [-4.48, 3.49, 11.01], [-4.48, 0.71, 13.08], [-2.99, 2.15, 13.08], [-4.48, 3.59, 13.08], [-2.99, 5.03, 13.08], [-2.99, 2.26, 15.15], [-4.48, 3.7, 15.15], [-2.99, 5.14, 15.15], [-4.48, 0.82, 15.15], [-4.48, 3.8, 17.22], [-2.99, 5.24, 17.22], [-4.48, 0.92, 17.22], [-2.99, 2.36, 17.22], [-2.99, 5.35, 19.3], [-4.48, 1.02, 19.3], [-2.99, 2.47, 19.3], [-4.48, 3.91, 19.3], [-4.48, 1.13, 21.37], [-2.99, 2.57, 21.37], [-4.48, 4.01, 21.37], [-2.99, 5.45, 21.37], [-2.98, 2.68, 23.42], [-4.48, 4.11, 23.42], [-2.98, 5.56, 23.44], [-4.48, 1.24, 23.42], [-4.48, 4.23, 25.47], [-2.98, 5.65, 25.47], [-4.47, 1.34, 25.48], [-2.97, 2.76, 25.52], [-5.96, 0.02, 27.48], [-4.49, 1.46, 27.53], [-5.98, 2.9, 27.48], [-4.49, 4.31, 27.51], [0.0, 1.84, 6.86], [-1.49, 3.28, 6.86], [0.0, 4.72, 6.86], [-1.49, 0.4, 6.86], [-1.49, 3.38, 8.93], [0.0, 4.83, 8.93], [-1.49, 0.5, 8.93], [0.0, 1.94, 8.93], [0.0, 4.93, 11.01], [-1.49, 0.61, 11.01], [0.0, 2.05, 11.01], [-1.49, 3.49, 11.01], [-1.49, 0.71, 13.08], [0.0, 2.15, 13.08], [-1.49, 3.59, 13.08], [0.0, 5.03, 13.08], [0.0, 2.26, 15.15], [-1.49, 3.7, 15.15], [0.0, 5.14, 15.15], [-1.49, 0.82, 15.15], [-1.49, 3.8, 17.22], [0.0, 5.24, 17.22], [-1.49, 0.92, 17.22], [0.0, 2.36, 17.22], [0.0, 5.35, 19.3], [-1.49, 1.02, 19.3], [0.0, 2.47, 19.3], [-1.49, 3.91, 19.3], [-1.49, 1.13, 21.37], [0.0, 2.57, 21.37], [-1.49, 4.01, 21.37], [0.0, 5.45, 21.37], [0.0, 2.67, 23.45], [-1.49, 4.12, 23.45], [0.0, 5.56, 23.43], [-1.49, 1.23, 23.45], [-1.48, 4.21, 25.53], [-0.0, 5.64, 25.54], [-1.48, 1.35, 25.54], [-0.0, 2.78, 25.5], [-3.02, 0.04, 27.47], [-1.49, 1.43, 27.65], [-3.05, 2.91, 27.47], [-1.49, 4.33, 27.65], [-5.97, 1.84, 6.86], [-7.46, 3.28, 6.86], [-5.97, 4.72, 6.86], [-7.46, 0.4, 6.86], [-7.46, 3.38, 8.93], [-5.97, 4.83, 8.93], [-7.46, 0.5, 8.93], [-5.97, 1.94, 8.93], [-5.97, 4.93, 11.01], [-7.46, 0.61, 11.01], [-5.97, 2.05, 11.01], [-7.46, 3.49, 11.01], [-7.46, 0.71, 13.08], [-5.97, 2.15, 13.08], [-7.46, 3.59, 13.08], [-5.97, 5.03, 13.08], [-5.97, 2.26, 15.15], [-7.46, 3.7, 15.15], [-5.97, 5.14, 15.15], [-7.46, 0.82, 15.15], [-7.46, 3.8, 17.22], [-5.97, 5.24, 17.22], [-7.46, 0.92, 17.22], [-5.97, 2.36, 17.22], [-5.97, 5.35, 19.3], [-7.46, 1.02, 19.3], [-5.97, 2.47, 19.3], [-7.46, 3.91, 19.3], [-7.46, 1.13, 21.37], [-5.97, 2.57, 21.37], [-7.46, 4.01, 21.37], [-5.97, 5.45, 21.37], [-5.97, 2.68, 23.42], [-7.46, 4.12, 23.42], [-5.97, 5.56, 23.42], [-7.46, 1.23, 23.42], [-7.47, 4.21, 25.5], [-5.97, 5.65, 25.51], [-7.47, 1.36, 25.51], [-5.97, 2.76, 25.51], [0.09, 0.02, 27.51], [-7.43, 1.43, 27.54], [-8.93, 2.89, 27.74], [-7.43, 4.34, 27.56], [-6.99, 5.76, 50.75], [-4.95, 2.88, 50.23], [-5.95, 1.33, 49.98], [-5.96, 4.42, 49.98], [-8.16, 5.76, 49.29], [-7.42, 1.51, 48.87], [-7.43, 4.25, 48.87], [-3.68, 2.88, 48.91], [-5.04, 5.76, 49.15], [-0.68, 5.76, 48.29], [-7.71, 2.88, 47.86], [-3.0, 4.26, 48.0], [-3.0, 1.5, 48.0], [-4.02, 5.76, 47.74], [-1.38, 4.44, 47.21], [-1.38, 1.31, 47.21], [-6.27, 2.88, 46.8], [-0.38, 2.88, 46.82], [-4.76, 5.77, 45.94], [-1.8, 5.76, 46.0], [-5.79, 4.21, 45.65], [-5.78, 1.56, 45.65], [-8.39, 2.88, 45.12], [-7.39, 4.37, 44.83], [-7.36, 1.41, 44.81], [-3.19, 5.77, 44.77], [-4.98, 2.89, 44.77], [-0.51, 2.89, 43.75], [-7.67, 5.77, 43.74], [-2.89, 1.41, 43.7], [-2.91, 4.37, 43.68], [-3.92, 2.88, 43.39], [-1.3, 1.56, 42.84], [-1.32, 4.2, 42.84], [-6.26, 5.76, 42.61], [-0.28, 5.76, 42.59], [-4.76, 2.88, 41.66], [-1.78, 2.88, 41.64], [-5.8, 1.32, 41.41], [-5.78, 4.45, 41.4], [-8.39, 5.77, 40.85], [-7.39, 1.48, 40.56], [-7.36, 4.3, 40.55], [-3.19, 2.88, 40.5], [-4.98, 5.77, 40.5], [-0.51, 5.77, 39.48], [-7.67, 2.89, 39.48], [-2.89, 4.3, 39.43], [-2.91, 1.48, 39.41], [-3.92, 5.76, 39.13], [-1.3, 4.45, 38.58], [-1.32, 1.32, 38.57], [-6.26, 2.88, 38.34], [-0.28, 2.88, 38.32], [-4.76, 5.76, 37.39], [-1.78, 5.76, 37.37], [-5.8, 4.2, 37.14], [-5.78, 1.56, 37.14], [-8.39, 2.88, 36.59], [-7.39, 4.37, 36.3], [-7.36, 1.41, 36.28], [-3.19, 5.77, 36.24], [-4.98, 2.89, 36.23], [-0.51, 2.89, 35.22], [-7.67, 5.77, 35.21], [-2.89, 1.41, 35.16], [-2.91, 4.37, 35.15], [-3.93, 2.88, 34.86], [-1.3, 1.56, 34.32], [-1.31, 4.21, 34.32], [-6.26, 5.76, 34.04], [-0.28, 5.77, 33.96], [-4.84, 2.87, 33.15], [-1.77, 2.89, 33.19], [-5.86, 1.3, 32.82], [-5.86, 4.44, 32.82], [-8.56, 5.76, 32.08], [-7.45, 1.46, 31.97], [-7.45, 4.29, 31.97], [-3.18, 2.87, 32.12], [-5.12, 5.76, 31.79], [-0.53, 5.75, 30.55], [-8.09, 2.87, 31.13], [-2.83, 4.24, 31.14], [-2.81, 1.49, 31.18], [-3.63, 5.75, 30.9], [-1.52, 4.4, 29.74], [-1.51, 1.35, 29.76], [-0.39, 2.87, 29.81], [-2.8, 5.77, 29.36]], "largest_force_eV_per_A": 0.068}, "run_times": ["structure search with the learned potential PET-MAD and D3 (222 atoms): 622 s on 16 vCPUs (AMD EPYC).", "r²SCAN+rVV10 potentials and edges of a bulk crystal in our DFT code, 2 runs (4 to 18 atoms): 5 to 7 s each on 16 vCPUs (AMD EPYC).", "HSE06 band edges of a bulk crystal in our DFT code, 2 runs (4 to 18 atoms): 10 to 26 s each on 16 vCPUs (AMD EPYC, Intel Xeon).", "r²SCAN+rVV10 relaxation of a slab in our DFT code, 3 runs (90 to 222 atoms): 45 to 3,236 s each on 16 vCPUs (AMD EPYC).", "r²SCAN+rVV10 single point of a slab in our DFT code (222 atoms): 585 s on 60 vCPUs (AMD EPYC).", "r²SCAN+rVV10 single point of a slab in our DFT code, 2 runs (90 to 132 atoms): 87 to 125 s each on 16 vCPUs (AMD EPYC, Intel Xeon)."]}